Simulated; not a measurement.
{"formula": "ScGaS3", "space_group": "Pnma", "property": "effective masses", "method": {"name": "r²SCAN without spin–orbit coupling or phonons, as the bare bands' conductivity masses, averaged over each edge's carriers at 300 K", "program": "The DFT code and BoltzTraP2 26.3.1", "known_error": "In our tests against HSE06 with spin–orbit coupling, r²SCAN's mean masses were 8% off for the electrons of 12 semiconductors and 13% off for the holes of nine, which were mostly too light."}, "notes": ["A carrier's mass is the harmonic mean over directions.", "The distance to the next band is the least at one k-point, among the states within 0.1 eV of the edge.", "Coordinates of k are in the reciprocal axes of the conventional cell.", "The remaining notes are on the crystal's structure and ground state.", "The gap in r²SCAN is typically 20 to 30% too narrow, by our tests."], "values": {"electron_mass_mₑ": 1.8, "electron_masses_by_direction_mₑ": {"along b": 1.2, "along a": 1.4, "along c": 5.2}, "electron_density_of_states_mass_mₑ": 2.9, "effective_density_of_conduction_states_at_300_K_per_cm3": 1.2e+20, "conduction_bottom_at": "zone-boundary point k = (0, 0.5, 0)", "distance_to_the_next_conduction_band_eV": 0.0, "hole_mass_mₑ": 1.3, "hole_masses_by_direction_mₑ": {"along b": 0.57, "along a": 3.5, "along c": 5.2}, "hole_density_of_states_mass_mₑ": 2.0, "effective_density_of_valence_states_at_300_K_per_cm3": 7.4e+19, "valence_top_at": "Γ", "distance_to_the_next_valence_band_eV": 0.0}, "structure": {"cell": {"a": 10.079, "b": 3.709, "c": 12.347}, "sites": [["Sc", "4c", 0.103, 0.25, 0.1149], ["Ga", "4c", 0.2689, 0.25, 0.7997], ["S", "4c", 0.0817, 0.25, 0.9017], ["S", "4c", 0.0995, 0.25, 0.3269], ["S", "4c", 0.2278, 0.25, 0.6181]], "relaxed_in": "r²SCAN", "starting_structure": "a guess, made by putting other elements into another crystal's structure, and relaxing or resizing it with learned potentials"}, "ground_state": {"method": "r²SCAN", "program": "dft", "energy_above_hull_meV_per_atom": 3, "magnetic_order": "none"}, "run_times": {"this_property": ["r²SCAN single point with band energies, 6 runs (20 atoms, 20 k-points): from 9 s (bands at 34 k-points) to 30 s (bands at 320 k-points) on 16 vCPUs (AMD EPYC), summing to 2.1 min.", "r²SCAN single point with band energies (20 atoms, 20 k-points, bands at 1 k-point): 11 s on 4 vCPUs (AMD EPYC).", "BoltzTraP2, band interpolation and Boltzmann transport (20 atoms, 10 bands, 534 irreducible k-points): 17 s on 4 vCPUs (AMD EPYC).", "Together these used 35 vCPU-minutes."]}}